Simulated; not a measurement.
{"reaction": "HfCp2Cl2 + SiH(NH2)3 → HfHCp2Cl + SiCl(NH2)3", "site": "SiH(NH2)3 stands for a hydride on nitride. The surface is silicon nitride.", "what": "Exchange. It breaks Hf–Cl and Si–H, and makes Hf–H and Si–Cl.", "abbreviations": {"Cp": "cyclopentadienyl, C5H5"}, "about": "In area-selective deposition, unwanted growth often starts at a few sites or flaws of the surface that should stay bare. This is one first reaction at such a site, of a precursor, a fragment of one, an inhibitor, a co-reactant or a by-product. The second reactant is a small molecule that stands for one site of a surface, and its other groups only cap the bonds that would go on into the solid. It's free in the gas, so it lacks the solid's stiffness, crowding and neighbouring sites, and a cap that bends round and binds can set a value or a trend. Each molecule is taken as a monomer, though some dimerise, as many of Al's do. The entropies and rates are those of two free molecules, so they don't give a chance of sticking to a surface. The reaction was listed by rule, so the same pair may react faster in another way, and its molecules may never have been made. A complex may be held by a cap, and needn't be the lowest. Formulas show which atoms were joined at the start, and no multiple bonds.", "method": {"program": "PySCF 2.15.1, in Gaussian basis sets with density fitting. Elements beyond Kr have scalar-relativistic core potentials, and lighter ones no relativity.", "search": "The learned potential OrbMol-v2 searched each molecule's shapes, conformers and spins. It sought the path from random guesses with the bonds half made, and by drawing the free molecules together, and followed each saddle down on both sides. Isomers of one complex are taken to interconvert freely.", "structures": "The lowest few forms of each molecule and the lowest path's saddles were relaxed in ωB97X-D3(BJ), in def2-TZVP with def2-SVP on C and H. So were that path's intermediates, and the reactants' complex and the deepest one where the potential binds them by over 34 kJ/mol, in one whole spin. That functional also gave the harmonic vibrations (by finite differences), the dipoles, the Mayer bond orders and the Hirshfeld charges, whose free atoms are spherical, spin-restricted Hartree–Fock ones.", "energies": "Single points on those structures in def2-TZVPD, with no counterpoise correction. ωB97M-V is the main method, and each molecule has the spin that is lowest in it. Open shells are unrestricted, and so is a singlet saddle, pair's complex or molecule with a partly filled d shell, where ωB97X-D3(BJ) finds that lower. Those states were tested for stability only in that functional, from which the others start. The d⁰ molecules of Cr, Ru and Os were tested too, unless a doubt says otherwise, but are taken as open shells only where all four functionals prefer that by 8 kJ/mol or more, since exact exchange favours it. Other singlet molecules are restricted and untested. r²SCAN has no exact exchange, and usually puts barriers too low. Spin–orbit coupling is left out, but for the levels of free O, OH and halogen atoms, which are from separate first-order PBE0 runs in our DFT code.", "thermal_terms": "Ideal gases at 1 bar, of rigid rotors with unscaled harmonic vibrations, each in one conformer. The entropy of modes under about 100 cm⁻¹ is damped by Grimme's formula. All the methods share these terms.", "rates": "Transition-state theory from the free reactants over each saddle, with Eckart's tunnelling. That is in series with their meeting, as hard spheres 5 Å across, and with the products' parting, by detailed balance with such a meeting (or for a single product, with its falling apart at kT/h). They're forward rates, in the limit of high pressure, with any complex in a steady state. An error of 10 kJ/mol changes one eightfold at 300 °C. The shared entropies' error can be tenfold too, and isn't in the spread."}, "known_errors": ["Against measurements on small molecules, ωB97M-V missed three of our five marks. Its reaction enthalpies are off by 7 kJ/mol on average (8%) in 27 cases with no transition metal, which passed, and by 20 (24%) in 14 with one, which missed. Its 16 rates of abstraction are off threefold on average, which passed. Its 12 other rates are off twentyfold, and their changes between like cases by 106%, which missed. The worst are its only two of transition metals: Ti(NMe2)4 with NH3 is ten million times too slow, for no known reason, and Fe(CO)4 with H2, which changes spin, 20,000 times too fast. Its 20 activation energies are off by 7 kJ/mol (42%), which missed. In that order CCSD(T), which lacks that Ti case, is off by 6%, 16%, elevenfold, eightfold and 21%. Four more cases have no calculated rate. Nearly all the rates are of silanes and germanes, and none is of Mo, W, Ru, Rh or Ir, nor of an exchange between centres, a silylation, an addition to an oxo or a transfer of O.", "In 47 random cases with a rate, most of them small, a separate search from other random starts gave one over ten times higher in 1 (2%), by 300,000 times, and over ten times lower in 2.", "DFT refines only the potential's lowest saddle for a stage, unless that fails. ", "No site's model was checked against a measurement on a surface. So a small difference between two sites may be chance."], "molecules": {"HfCp2Cl2": {"spin": "singlet", "reacting_bonds": ["Hf–Cl 2.41 Å, order 1.03"], "charges_e": ["Hf +0.51"], "dipole_D": 4.73, "symmetry_number": 2}, "SiH(NH2)3": {"spin": "singlet", "reacting_bonds": ["Si–H 1.49 Å, order 0.95"], "charges_e": ["Si +0.42"], "dipole_D": 1.11, "symmetry_number": 1}, "HfHCp2Cl": {"spin": "singlet", "reacting_bonds": ["Hf–H 1.83 Å, order 0.95"], "charges_e": ["Hf +0.45"], "dipole_D": 3.69, "symmetry_number": 1}, "SiCl(NH2)3": {"spin": "singlet", "reacting_bonds": ["Si–Cl 2.07 Å, order 1.10"], "charges_e": ["Si +0.44"], "dipole_D": 2.49, "symmetry_number": 1}}, "reaction_enthalpy_at_298_K_kJ_mol": {"ωB97M-V": 51.9, "PW6B95-D3(BJ)": 57.1, "PBE0-D3(BJ)": 52.4, "r²SCAN-D4": 52.9, "range": "5.2 kJ/mol, 10% of their mean size", "signs": "agree"}, "of_which_zero_point_kJ_mol": -3.2, "reaction_entropy_at_298_K_J_mol_K": 9.6, "ωB97M-V_reaction_free_energy_at_1_bar_kJ_mol": {"100 °C": 48.3, "200 °C": 47.3, "300 °C": 46.3, "400 °C": 45.2}, "paths": [{"whole_spin": "singlet", "tries": 248, "path": "The lowest found. A lower one may exist.", "stages": [{"saddle_between": "the reactants' complex and the products' complex, by descents on the potential, whose saddle is like this one", "imaginary_mode_cm-1": "77i", "enthalpy_over_the_free_reactants_at_298_K_kJ_mol": {"ωB97M-V": 76.4, "PW6B95-D3(BJ)": 71.2, "PBE0-D3(BJ)": 73.2, "r²SCAN-D4": 80.4, "range": "9.2 kJ/mol, 12% of their mean size", "signs": "agree"}, "of_which_zero_point_kJ_mol": 4.2, "entropy_at_298_K_J_mol_K": -203.0, "parting": ["Hf–Cl 2.70 Å, order 0.37", "Si–H 2.15 Å, order 0.16"], "forming": ["Hf–H 1.88 Å, order 0.73", "Si–Cl 2.14 Å, order 0.90"], "charge_on_the_first_reactants_atoms_e": 0.02, "structure_Å": "Hf 0.00 0.00 0.00; C -0.60 -0.12 2.42; H 0.21 -0.23 3.15; C -1.14 1.11 1.95; H -0.80 2.11 2.22; C -2.15 0.81 1.02; H -2.72 1.53 0.43; C -2.23 -0.61 0.90; H -2.91 -1.15 0.23; C -1.29 -1.17 1.79; H -1.14 -2.24 1.96; C 0.79 -1.54 -1.84; H 0.33 -1.42 -2.82; C 1.93 -0.85 -1.37; H 2.52 -0.13 -1.93; C 2.17 -1.28 -0.03; H 3.00 -0.98 0.61; C 1.16 -2.18 0.33; H 1.08 -2.69 1.29; C 0.28 -2.33 -0.79; H -0.61 -2.97 -0.83; Cl -1.41 0.53 -2.00; Cl 0.56 2.55 -0.72; N 1.66 2.88 2.26; H 2.09 3.59 2.83; H 1.45 2.04 2.77; Si 2.19 2.80 0.63; H 1.40 0.82 0.95; N 2.72 4.42 0.36; H 2.12 5.17 0.69; H 3.08 4.65 -0.55; N 3.51 1.90 0.04; H 3.56 0.90 0.08; H 4.42 2.34 0.07"}], "lowest_complexes_found": [{"what": "the reactants' complex", "enthalpy_over_the_free_reactants_at_298_K_kJ_mol": {"ωB97M-V": -27.8, "PW6B95-D3(BJ)": -31.8, "PBE0-D3(BJ)": -23.8, "r²SCAN-D4": -17.2, "range": "14.6 kJ/mol, 58% of their mean size", "signs": "agree"}, "entropy_at_298_K_J_mol_K": -196.7, "parting": ["Hf–Cl 2.57 Å, order 0.88", "Si–H 1.48 Å, order 0.95"], "forming": ["Hf–H 3.60 Å, order 0.03", "Si–Cl 3.66 Å, order 0.00"], "other_bonds_between_the_two": ["Hf–N 2.37 Å, order 0.49"], "charge_on_the_first_reactants_atoms_e": -0.15}]}], "rates": {"°C": [100, 200, 300, 400], "log10_rate_constant_cm3_per_molecule_and_s": {"ωB97M-V": [-27.8, -25.4, -23.8, -22.6], "PW6B95-D3(BJ)": [-27.0, -24.8, -23.3, -22.2], "PBE0-D3(BJ)": [-27.3, -25.0, -23.5, -22.4], "r²SCAN-D4": [-28.3, -25.8, -24.1, -23.0], "range": [1.3, 1.0, 0.8, 0.8]}, "ωB97M-V_log10_chance_per_collision": [-18.2, -15.9, -14.3, -13.2], "ωB97M-V_limited_at_300_°C_by": "a saddle", "ωB97M-V_tunnelling_factor_at_the_highest_saddle": [1.0, 1.0, 1.0, 1.0]}, "run_times": ["search over shapes, conformers and spins, with the learned potential OrbMol-v2, 4 runs (11 to 23 atoms): 30 to 182 s each on 4 vCPUs (AMD EPYC).", "ωB97X-D3(BJ) relaxations and vibrations, and single points in four functionals, in PySCF (23 atoms): 2,091 s on 16 vCPUs (AMD EPYC).", "ωB97X-D3(BJ) relaxations and vibrations, and single points in four functionals, in PySCF, 3 runs (11 to 23 atoms): 147 to 2,888 s each on 8 vCPUs (AMD EPYC, Intel Xeon).", "search for a reaction's path, with the learned potential OrbMol-v2, 2 runs (34 atoms): 2,657 to 3,734 s each on 16 vCPUs (AMD EPYC).", "ωB97X-D3(BJ) saddle search and vibrations, and single points in four functionals, in PySCF (34 atoms): 5,283 s on 32 vCPUs (Intel Xeon).", "ωB97X-D3(BJ) relaxation of a complex, its vibrations, and single points in four functionals, in PySCF (34 atoms): 7,644 s on 32 vCPUs (AMD EPYC)."]}